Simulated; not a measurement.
{"formula": "CmZn3As3", "space_group": "R-3", "property": "magnetic ground state among collinear orders", "method": {"name": "r²SCAN", "program": "dft", "known_error": "On compounds of Ce, Yb and the actinides in our tests, it told rightly whether a magnet has a net moment or is an antiferromagnet in 29 of 41, and gave moments to 30 of 43 that have no magnetic order."}, "notes": ["The moments are spins alone, and a site's is that within a sphere whose radius is about 0.4 of its atom's shortest bond.", "The values with spin–orbit coupling rest on a further run, with no atom moved and the spins started along c. All the others leave it out.", "Nearly all the compounds of Cm from which the hull is built are copies of like elements' compounds, so a missing competing phase is likelier than usual.", "With spin–orbit coupling a gap in r²SCAN is usually too narrow, so it needn't be nearer the real one than the gap without."], "caution": "Some of these results are doubtful; see the notes after them.", "structure": {"cell": {"a": 7.144, "c": 20.638}, "sites": [["Cm", "6c", 0, 0, 0.1663], ["Zn", "18f", -0.0032, 0.3324, 0.2892], ["As", "18f", -0.0027, 0.3319, 0.7486]], "relaxed_in": "r²SCAN", "starting_structure": "a guess, made by putting other elements into another crystal's structure, with its cell estimated from like compounds, by learned potentials and a fit to DFT's volumes"}, "values": {"magnetic_order": "antiferromagnetic", "kind_of_order_is_decided_in_this_method": true, "net_moment_μB_per_formula_unit": 0.0, "site_moments_μB": {"Cm": [6.74, -6.74]}, "with_spin_orbit": {"sizes_of_spin_moments_μB": {"Cm": 6.57}}, "without_it_on_the_same_k_points": {"sizes_of_spin_moments_μB": {"Cm": 6.74}}, "list_of_orders": [{"order": "the ground state's order (spins opposed in 2/3 of the Cm–Cm pairs at 4.12 Å and none at 6.86 Å)", "energy_meV_per_magnetic_atom": -4.3}, {"order": "spins opposed in 2/3 of the Cm–Cm pairs at 4.12 Å and all at 6.86 Å", "energy_meV_per_magnetic_atom": -3.8}, {"order": "spins opposed in 1/3 of the Cm–Cm pairs at 4.12 Å and none at 6.86 Å", "energy_meV_per_magnetic_atom": -2.9}, {"order": "spins opposed in 1/3 of the Cm–Cm pairs at 4.12 Å and all at 6.86 Å", "energy_meV_per_magnetic_atom": -2.9}, {"order": "spins opposed in all of the Cm–Cm pairs at 4.12 Å and all at 6.86 Å", "energy_meV_per_magnetic_atom": -2.4}, {"order": "parallel spins", "energy_meV_per_magnetic_atom": 0}]}, "ground_state": {"method": "r²SCAN", "program": "dft", "energy_above_hull_meV_per_atom": 0}, "notes_on_the_results": {"notes": ["By their coarse meshes of k-points, the list's energies can be several meV off.", "Spins are opposed in 2/3 of the Cm–Cm pairs at 4.12 Å. The spins form alternating (110) layers, 3.6 Å apart.", "This is the lowest state found from eight collinear starts. The list's distances and energies, per Cm, are from rougher runs with fewer k-points, on the structure relaxed from parallel spins. With the full k-points, and relaxed only where that promised a gain, this state lies 2.6 meV per Cm below parallel spins. Relaxing this order promised next to no gain, so its structure is the one to which the parallel start relaxed. The list leaves out further states, from −2.4 up.", "The ground state's band edges weren't searched for again with spin–orbit coupling, so its gap with that may be too wide.", "At its size, the gap in r²SCAN is typically 20 to 40% too narrow, by our tests, and can be under half the real one."]}}